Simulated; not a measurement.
{"property": "local vibrational modes of a defect", "host": "wurtzite ZnO", "formula": "ZnO", "defect": "Na on a site of Zn", "symbol": "Na_Zn", "charge": "-1", "space_group_of_the_host": "P6_3mc", "series": ["Local modes of an atom on a site of Zn in wurtzite ZnO", "Local modes of Na_Zn in wurtzite ZnO, by charge", "Local modes of Na_Zn(-1) across hosts"], "method": "Every value is calculated by DFT, and not measured, in the plane-wave PAW program VASP 6.6.1, and is in the meta-GGA r²SCAN unless it's under another method's name. The cell has 72 sites, on the lattice of r²SCAN in our DFT code, with one mean-value k-point, a cutoff of 500 eV and the PAW files Na_pv, O_GW_new and Zn_GW. Its charge has a uniform background, and its forces no correction for that. Each run began with a rough one in PBEsol, from neutral atoms, whose mismatch in charge can set off a BRMIX warning there. The form and spin that it starts from were the lowest at this charge in HSE06, in a search of many sites, shapes and spins in our DFT code, on an earlier build, in which this charge is stable for some Fermi levels. That leaves out states whose carrier spreads into the host's bands. Such a search misses a lower form in about 4% of cases. r²SCAN relaxed that start, and moved the light atom (Na#1) by ±0.02 Å along three axes. The other force constants began as the perfect supercell's in r²SCAN, with guessed springs for new bonds. Those that a local mode needs were then calculated, by further moves along it, until at least 95% of it lay along calculated moves. That analysis is by our own code. To compare methods, the screened hybrid HSE06 and the GGAs PBEsol and RPBE were each set to relax the defect in that cell, and to move one light atom there along its stiffest axis. All keep that one lattice. Each method's own would change its values. There is no dispersion term, spin–orbit coupling, temperature or zero-point expansion of the lattice.", "lab_check": "For modes of heavier atoms, r²SCAN passed a check against 45 measured lines in semiconductors, with none in an oxide. It found no mode for one. Its harmonic values of the rest were 2.0% off on average and 9% at worst, and its changes between defects in one host were 8% off, with the right sign in 269 of the 270 that were over 3%. HSE06 was about 2% off, and PBEsol and RPBE 3 to 4% too low. Over both H and heavier atoms, 45 isotope shifts were 4.6% off. Most of the measured lines were read in abstracts, reviews and tables, and no mode in a gap of the host's bands was among them.", "known_error": "In 95 defects in oxides, nitrides and other crystals with wide gaps, a cell of about twice this size changed local modes by 0.5% on average and 2.6% at most, but for one that relaxed otherwise. A 2×2×2 k-mesh changed those of about 120 defects by 0.2% on average and 3% at most. Harder PAW files at 950 eV changed 115 defects' modes by 0.5% on average and 7% at most. Moving every atom changed three defects' by at most 0.2%. A mode near a band's edge can count as local in one cell and not in another, and one can be missed if it's weakly localised, above all in a gap, or if it lies mostly on a displaced neighbour. Under 1,000 cm⁻¹ HSE06's values, which come from its forces, are now and then rough. ", "definitions": "A local mode here lies outside the perfect crystal's phonon bands (over 1% above their top, or in a gap and 2.5% clear of them), and has at least 30% of its kinetic energy on the light atoms and their neighbours. The defect's other atoms may have modes of their own, which are given apart, and only where they were calculated and lie over 2% above the bands. The point group is that of the atoms within about 3 Å of the defect, to 0.05 Å. Modes that it makes degenerate are given as one, at their mean, since the cell's shape and its k-points can split them, and can lower the point group too. Wavenumbers are harmonic unless they're called anharmonic, and are for each element's commonest isotope. Whether a mode shows in infrared absorption or Raman scattering isn't calculated. A light atom's force constants and own wavenumbers are with every other atom held, along its three principal axes, and aren't lines of a spectrum. Its quartiles are those of the wavenumbers among which its kinetic energy along that axis is shared once all atoms move. Inside the host's bands these are rough, since they rest mostly on the perfect crystal's force constants, and are no sharp lines. A small v is a vacancy.", "structure_in_r²SCAN": {"shape": "One Na lies on a 4-fold site of Zn, with 4 O at 2.17 to 2.19 Å.", "point_group": "C3v", "atoms_Å": {"Na#1": "0.000 0.000 0.000", "O#2": "-1.778 1.042 -0.688", "O#3": "1.790 1.029 -0.680", "O#4": "0.007 -2.064 -0.684", "O#5": "0.006 0.002 2.190"}, "largest_force_left_eV/Å": 0.009}, "electrons_in_r²SCAN": {"net_spin_μB": 0, "least_gap_within_one_spin_at_the_k_point_eV": 2.34, "energies_of_other_net_spins_above_it_unrelaxed_eV": {"2 μB": 2.32}}, "top_of_the_host's_phonon_bands_in_r²SCAN": "584 cm⁻¹, from the force constants of a perfect cell of 140 sites. Those lack the long-range field of the longest longitudinal optical waves, which may lie higher, or in a gap. Without that field a gap among the optical bands can also close, and a mode in it then isn't listed.", "local_modes": "In r²SCAN none was found about Na#1, whose motion is shared among the host's own modes, or only weakly localised.", "light_atoms_in_r²SCAN": [{"atom": "Na#1", "neighbours_Å": {"O#2": 2.172, "O#3": 2.174, "O#4": 2.175, "O#5": 2.19}, "principal_axes": [{"axis": "-0.78 0.62 -0.05", "force_constant_eV/Å²": 7.17, "own_wavenumber_cm⁻¹": 291, "quartiles_cm⁻¹": [190, 270, 280]}, {"axis": "0.62 0.78 0.00", "force_constant_eV/Å²": 7.12, "own_wavenumber_cm⁻¹": 290, "quartiles_cm⁻¹": [190, 260, 280]}, {"axis": "0.04 -0.03 -1.00", "force_constant_eV/Å²": 6.39, "own_wavenumber_cm⁻¹": 275, "quartiles_cm⁻¹": [180, 250, 270]}]}], "own_wavenumber_of_Na#1_along_its_stiffest_axis": {"by_method_cm⁻¹": {"r²SCAN": 291, "HSE06": 290, "PBEsol": 277, "RPBE": 302}, "methods'_range_as_%_of_their_mean": 8.5}, "bonds_by_method_Å": {"mean from Na#1 to O#2, O#3, O#4 and O#5": {"r²SCAN": 2.178, "HSE06": 2.177, "PBEsol": 2.186, "RPBE": 2.159}}, "host_crystal": {"primitive_cell_Å": ["3.2354 0.0000 0.0000", "-1.6177 2.8020 0.0000", "0.0000 0.0000 5.2115"], "supercell_matrices": {"72 sites": [[-1, -3, -1], [1, 3, -1], [3, 0, -1]]}}, "run_times": ["r²SCAN relaxation, force constants and local modes, in VASP, in the small cell (72 atoms): 1,420 s on 16 vCPUs (Intel Xeon).", "HSE06 relaxation and displacements, in VASP, in the small cell (72 atoms): 1,285 s on 32 vCPUs (AMD EPYC).", "PBEsol relaxation and displacements, in VASP, in the small cell (72 atoms): 518 s on 16 vCPUs (Intel Xeon).", "RPBE relaxation and displacements, in VASP, in the small cell (72 atoms): 320 s on 16 vCPUs (Intel Xeon).", "r²SCAN single point at another spin, in VASP, in the small cell (72 atoms): 202 s on 16 vCPUs (AMD EPYC)."]}